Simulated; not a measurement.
{"formula": "Gd5Lu3O12", "space_group": "I2_12_12_1", "property": "refractive index and optical absorption", "method": {"name": "r²SCAN by independent particles, moved to HSE06's gap, without excitons, local fields, phonons or spin–orbit coupling", "program": "dft", "known_error": "We have no test on magnets, and in our tests on 54 other crystals with direct gaps over 1.2 eV, it missed the refractive index measured below the gap by 3% on average."}, "notes": ["In a magnet one shift for all transitions is crude, and those within an ion's own shell, which colour many such crystals, are missing. r²SCAN misplaces the f levels of Gd, so the transitions from or to them are unreliable.", "r²SCAN puts lutetium's filled 4f level too high, so it may form the valence top here or mix into it, where a real crystal's doesn't.", "The remaining notes are on the crystal's structure and ground state.", "The gap in r²SCAN is typically 20 to 30% too narrow, by our tests.", "r²SCAN can choose the wrong magnetic order, or give one to a crystal that really has none."], "caution": "The crystal's structure or ground state is in some doubt; see the notes after the results.", "values": {"refractive_index_at_long_wavelengths": 1.95, "electronic_permittivity": 3.81, "refractive_index_at_589_nm": 1.98, "refractive_index_at_589_nm_by_polarisation": {"along a": 1.98, "along b": 1.99, "along c": 1.98}, "birefringence_at_long_wavelengths": 0.002, "birefringence_at_589_nm": 0.002, "abbe_number": 43, "onset_of_direct_absorption_at_1_per_μm_eV": 5.12, "onset_above_band_gap_eV": 0.08, "onset_of_direct_absorption_at_10_per_μm_eV": 6.02, "direct_absorption_at_589_nm_per_μm": 0, "efficiency_of_an_ideal_solar_cell_0.5_μm_thick_by_direct_absorption_percent": 0.0}, "structure": {"cell": {"a": 10.626, "b": 10.629, "c": 10.655}, "sites": [["Gd", "4a", 0.0332, 0, 0.25], ["Gd", "4b", 0.25, 0.4687, 0], ["Gd", "4b", 0.25, 0.9666, 0], ["Gd", "4c", 0, 0.25, 0.0314], ["Gd", "4c", 0, 0.25, 0.5353], ["Lu", "4a", 0.5344, 0, 0.25], ["Lu", "8d", 0.2475, 0.2498, 0.7514], ["O", "8d", 0.1081, 0.3505, 0.876], ["O", "8d", 0.1137, 0.1558, 0.3782], ["O", "8d", 0.1181, 0.1088, 0.6575], ["O", "8d", 0.1226, 0.3877, 0.1541], ["O", "8d", 0.1534, 0.379, 0.6152], ["O", "8d", 0.155, 0.1223, 0.1116]], "relaxed_in": "r²SCAN", "starting_structure": "a guess, made by putting other elements into another crystal's structure, and relaxing or resizing it with learned potentials"}, "ground_state": {"method": "r²SCAN", "program": "dft", "energy_above_hull_meV_per_atom": 9, "magnetic_order": "ferrimagnetic", "kind_of_order_is_decided_in_this_method": false}, "notes_on_the_results": {"notes": ["Every transition is moved up by 1.23 eV, which makes the least direct gap 5.04 eV, as in HSE06. That is also its band gap.", "The transition across r²SCAN's least direct gap, at Γ, is weak: its Kane energy 2|p|²/m is 0.56 eV, as a mean over polarisations (1.7 along a, 0.00 along b and 0.00 along c). The first transition at that point whose mean Kane energy is 1 eV or more lies 0.06 eV higher.", "The polarisations' onsets lie close together: their spread, from where one reaches 1 per μm to where all do, is 0.03 eV.", "Up to 12 eV, the mean ε₂, smoothed, has peaks of 4.7 at 9.4 eV and 4.9 at 11.2 eV.", "The onsets share the error of HSE06's gap. In our tests on crystals other than halides to which it gave 4 to 6 eV, HSE06 missed 14 measured band gaps by 0.4 eV on average, nearly always too narrow, and 28 edges of absorption by as much, either way.", "The remaining notes are on the crystal's structure and ground state.", "The magnetic order is undecided, since the lowest states are too close to rank with confidence."]}, "run_times": {"this_property": ["HSE06 single point with band energies (40 atoms, 2×2×2 k-mesh, bands at 1 k-point, spin-polarised): 93 s on 32 vCPUs (AMD EPYC).", "r²SCAN single point with independent-particle optics, 2 runs (40 atoms, 72 k-points, spin-polarised): 6.2 min (1 k-point for the optics, 221 empty bands) and 32 min (276 empty bands) on 16 vCPUs (AMD EPYC).", "Together these used 11 vCPU-hours."]}}